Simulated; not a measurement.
{"formula": "Ta4NbS8", "space_group": "P6_3/mmc", "property": "Bader charges", "method": {"name": "r²SCAN, with Bader's analysis of the density", "program": "our DFT code", "known_error": "In our tests on over 100 crystals, our DFT code's and VASP's mean charges of an element differed by 0.01 e in the median, and by about 0.3 e at most, in perchlorates, where our DFT code's match a calculation with all the electrons."}, "notes": ["Sites are numbered by element in the order of the structure's list, and are given only where an element's atoms differ by 0.05 e or more.", "A Bader charge is not an oxidation state: in a salt it's usually smaller, and in an alloy it also counts how the atoms share the space.", "Our own script averages the atoms' charges, and gives any maximum of the density on a bond between two like atoms of a non-metal or metalloid to those atoms.", "Electrons between the atoms, as in an electride, count as an atom's unless the density has a maximum there.", "The values leave out spin–orbit coupling.", "The remaining notes are on the crystal's structure and ground state.", "r²SCAN can give a metal moments that are too large, or that the real one lacks, and can choose the wrong order."], "values": {"mean_charges_e": {"Ta": 1.66, "Nb": 1.65, "S": -1.04}, "charges_of_unlike_sites_e": {"S1": -0.95, "S2": -1.06}, "mean_basin_volumes_Å3": {"Ta": 13.2, "Nb": 14.2, "S": 22.0}}, "structure": {"cell": {"a": 6.646, "c": 12.713}, "sites": [["Ta", "2b", 0, 0, 0.25], ["Ta", "6h", 0.4949, 0.9898, 0.25], ["Nb", "2a", 0, 0, 0], ["S", "4f", "1/3", "2/3", 0.1248], ["S", "12k", 0.1674, 0.3348, 0.6269]], "relaxed_in": "r²SCAN", "starting_structure": "a guess, made by putting other elements into another crystal's structure, and relaxing or resizing it with learned potentials"}, "ground_state": {"method": "r²SCAN", "program": "our DFT code", "energy_above_hull_meV_per_atom": 0, "magnetic_order": "ferromagnetic"}, "run_times": {"this_property": ["Our DFT code, r²SCAN single point with Bader charges (26 atoms, 256 k-points, spin-polarised): 50 s on 16 vCPUs (AMD EPYC)."]}}